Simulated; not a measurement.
{"property": "how strain changes a point defect's energies", "host": "cuprite Cu2O", "formula": "Cu2O", "defect": "N on a site of O paired with an interstitial H", "symbol": "N_O–H_i", "method": "Plane-wave PAW DFT, in a supercell of 120 sites with one k-point away from Γ, Gaussian smearing of 0.01 eV and no symmetry, at 0 K and without vibrations, dispersion or spin–orbit coupling. Each charge starts from its own lowest site, structure and spin, which a search of many sites, rebonded shapes and random moves had found in r²SCAN and HSE06, without strain and with an older build. HSE06 relaxed the atoms to 0.005 eV/Å without strain, and to 0.01 at each strain of the series. DD-r²SCAN and r²SCAN each moved the atoms again, without strain. Each method has its own lattice and elastic constants, and its cutoff's middle is 510 eV in HSE06, 570 eV in DD-r²SCAN and 570 eV in r²SCAN. DD-r²SCAN is a dielectric-dependent global hybrid on r²SCAN, whose 12.1% of exact exchange is the inverse of r²SCAN's optical permittivity. Each relaxed cell was searched for lower electronic states. A strained one starts from the unstrained structure and magnetic order, so another form may come lower under strain. Dipoles come from the stress less the perfect supercell's, averaged over the defect's own symmetry.", "known_error": "Against measurements, and as a share of their mean size, HSE06 missed the volumes of 12 dopants in Si, Ge, GaAs and diamond by 20% on average, the pressure shifts of 16 levels in Si, Ge, GaAs and InP by 19%, and the traceless dipoles of 6 defects in Si and diamond by 26%, with every clear sign right. Most of those levels' shifts are largely the band's own. No other host was checked, and so no oxide or nitride.", "definitions": "Strain and stress are positive in tension. The conventional cell's a lies along x and its b in the plane of x and y, and tensors are listed as xx, yy, zz, yz, xz and xy. The elastic dipole is minus the formation energy's slope in the strain, with the atoms' chemical potentials fixed. The relaxation volume is that energy's slope in the pressure, where 1 Å³ is 6.24 meV/GPa. It's the crystal's change of volume at a fixed number of sites. An atom's listed neighbours are only its nearest, and may leave out bonds that are over about a tenth longer. Under biaxial strain the crystal is a film on the named plane with a free face, and under uniaxial stress a bar along the named direction with free sides, both by linear elasticity. Slopes are for the printed orientation under each equivalent plane or direction. The series takes at each sign the one that lowers the energy most, as if the defect could turn. The values hold only for the printed form and its copies under the host's symmetry. Any form on an unlike site or along an unlike bond wasn't strained, though it can lie close in energy and have slopes of the other sign.", "notes": [], "host_crystal": {"space_group": "Pn-3m", "a_b_c_Å": {"HSE06": [4.282, 4.282, 4.282], "DD-r²SCAN": [4.249, 4.249, 4.249], "r²SCAN": [4.247, 4.247, 4.247]}, "volume_per_atom_Å3": {"HSE06": 13.08, "DD-r²SCAN": 12.78, "r²SCAN": 12.77}, "bulk_modulus_GPa": {"HSE06": 114, "DD-r²SCAN": 126, "r²SCAN": 128}, "elastic_constants_in_HSE06_GPa": {"C11": 127, "C12": 108, "C44": 13}, "band_gap_eV": {"HSE06": 1.97, "DD-r²SCAN": 1.83, "r²SCAN": 0.79}, "gap_under_pressure_meV_per_GPa": {"HSE06": 23.9, "DD-r²SCAN": 20.7, "r²SCAN": 18.2}}, "states": [{"charge": 0, "net_spin_μB": 0, "structure_in_HSE06": {"point_group_within_0.1_Å": "m", "in_words": "One N has 1 H at 1.04 Å and 4 Cu at 1.86 to 1.94 Å, and lies 0.29 Å from a site of O, which in the perfect crystal has 4 neighbours at a mean 1.85 Å. One H lies between the sites, with 1 N at 1.04 Å. The host's other largest moves are Cu by 0.33 Å, Cu by 0.30 Å and Cu by 0.30 Å.", "nearest_atoms_Å": ["N 0.47 -0.16 -0.17", "H -0.47 0.16 0.17", "Cu 1.71 0.81 0.81", "Cu 1.39 -1.32 -1.32", "Cu -0.29 0.80 -1.66", "Cu -0.28 -1.66 0.80"]}, "Bader_charges_and_volumes_in_HSE06": "N -1.29 e and 11.0 Å³; H +0.33 e and 2.7 Å³; the perfect host's Cu +0.58 e and 14.2 Å³; the perfect host's O -1.16 e and 10.9 Å³", "elastic_dipole_eV": {"HSE06": [0.4, 1.6, 1.6, -1.1, 0.8, 0.8], "DD-r²SCAN": [0.1, 1.2, 1.2, -1.0, 0.6, 0.6], "r²SCAN": [-0.5, 0.5, 0.5, -0.8, 0.3, 0.3]}, "relaxation_volume_Å3": {"HSE06": 1.7, "DD-r²SCAN": 1.1, "r²SCAN": 0.2}, "slopes_of_the_formation_energy": {"meV_per_%_of_biaxial_strain": {"(0 0 1), (0 1 0)": {"HSE06": 7, "DD-r²SCAN": 9, "r²SCAN": 9}, "(1 0 0)": {"HSE06": -25, "DD-r²SCAN": -23, "r²SCAN": -19}}, "meV_per_%_of_strain_under_uniaxial_stress": {"[1 1 0], [1 0 1]": {"HSE06": -8, "DD-r²SCAN": -6, "r²SCAN": -3}, "[1 0 -1], [1 -1 0]": {"HSE06": 13, "DD-r²SCAN": 11, "r²SCAN": 7}, "[0 1 1]": {"HSE06": 6, "DD-r²SCAN": 7, "r²SCAN": 10}, "[0 1 -1]": {"HSE06": -22, "DD-r²SCAN": -20, "r²SCAN": -17}}}}], "agreement_of_the_methods": "Each of the defect's volumes and slopes has 3 methods. Of the 7 that aren't close to zero, they agree on every sign, and their range is a median 40% of the largest size. With r²SCAN in a supercell of 240 sites with its own shape and k-point, the relaxation volume of the charge 0 is 0.3 Å³ against 0.2, which differs by 1% of the host's volume per atom. Its dipole's components change by up to 0.1 eV and its principal values by 0.1, of at most 1.3.", "series_in_HSE06": {"hydrostatic_pressure": {"volume_change_%": [-1.5, 0.0, 1.5], "pressure_GPa": [1.77, 0.0, -1.64], "band_gap_eV": [2.007, 1.966, 1.925], "charge_0": {"change_in_formation_energy_meV": [16, 0, -19], "mean_distance_from_N_to_its_1_nearest_H_Å": [1.039, 1.041, 1.042], "mean_distance_from_H_to_its_1_nearest_N_Å": [1.039, 1.041, 1.042]}}, "biaxial_strain_on_(0 0 1)_unless_another_is_named": {"strain_%": [-2.0, -1.0, 0.0, 1.0, 2.0], "stress_GPa": [-1.04, -0.52, 0.0, 0.51, 1.02], "volume_change_per_unit_strain": 0.3, "band_gap_eV": [1.921, 1.945, 1.966, 1.904, 1.847], "charge_0": {"plane": ["(0 0 1)", "(0 0 1)", null, "(1 0 0)", "(1 0 0)"], "change_in_formation_energy_meV": [-14, -7, 0, -25, -50], "mean_distance_from_N_to_its_1_nearest_H_Å": [1.041, 1.041, 1.041, 1.042, 1.043], "mean_distance_from_H_to_its_1_nearest_N_Å": [1.041, 1.041, 1.041, 1.042, 1.043]}}, "uniaxial_stress_along_[1 1 0]_unless_another_is_named": {"strain_%": [-1.0, 0.0, 1.0], "stress_GPa": [-0.35, 0.0, 0.35], "volume_change_per_unit_strain": 0.1, "band_gap_eV": [1.945, 1.966, 1.945], "charge_0": {"direction": ["[1 0 -1]", null, "[0 1 -1]"], "change_in_formation_energy_meV": [-13, 0, -22], "mean_distance_from_N_to_its_1_nearest_H_Å": [1.04, 1.041, 1.041], "mean_distance_from_H_to_its_1_nearest_N_Å": [1.04, 1.041, 1.041]}}}, "run_times": ["HSE06 relaxation and search for lower states of the perfect supercell, in the DFT code (120 atoms): 37 s on one H200.", "HSE06 relaxation and search for lower states, in the DFT code (121 atoms): 39 s on one H100.", "HSE06 relaxations and searches for lower states under strain of the perfect supercell, in the DFT code, 4 runs (120 atoms): 68 to 123 s each on one H200.", "HSE06 relaxations and searches for lower states under strain of the perfect supercell, in the DFT code (120 atoms): 4,237 s on 16 vCPUs (Intel Xeon).", "HSE06 relaxations and searches for lower states under strain, in the DFT code (121 atoms): 314 s on one H100.", "DD-r²SCAN relaxation and search for lower states of the perfect supercell, in the DFT code (120 atoms): 50 s on one H100.", "DD-r²SCAN relaxation and search for lower states, in the DFT code (121 atoms): 47 s on one H100.", "r²SCAN relaxation and search for lower states of the perfect supercell, in the DFT code (120 atoms): 319 s on 8 vCPUs (AMD EPYC).", "r²SCAN relaxation and search for lower states, in the DFT code (121 atoms): 373 s on 8 vCPUs (Intel Xeon).", "r²SCAN relaxation and search for lower states of the perfect supercell, in the DFT code (240 atoms): 395 s on 32 vCPUs (AMD EPYC).", "r²SCAN relaxation and search for lower states, in the DFT code (241 atoms): 453 s on 32 vCPUs (AMD EPYC)."]}